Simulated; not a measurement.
{"material": "Fm-3m Rh₂P(110) on Fd-3m MgAl₂O₄(110)", "family": "metals on semiconductors and insulators", "design": {"substrate": "MgAl2O4", "film": "Rh2P", "fit": 1}, "method": "One abrupt interface between two stoichiometric slabs in vacuum, at 0 K, with the film strained to the substrate. Indices are on the axes of each space group's standard setting. Each crystal was relaxed beforehand in r²SCAN+rVV10 in VASP. The learned potential PET-MAD ranked its faces and endings, and with D3 chose the arrangement, and but for magnetic metals and some other magnets set the film's thinning and inner displacements and each slab's far face, which DFT holds as they are. r²SCAN+rVV10 in our DFT code (PAW, 480 eV, dipole correction) relaxed up to 6 Å on each side of the interface, and the same atoms of each slab alone, for up to three pairs of endings. The values are those of the pair with the highest work of separation less the cost of its two cuts, which is the potential's less what the bare slabs gain in DFT. Band edges are those of the unstrained bulk crystals in HSE06, plus any spin–orbit shift from r²SCAN in VASP, lined up by the atoms' potentials in each slab's middle, and followed to the interface along any field there.", "check_against_measurements": {"summary": "The barriers were compared with published measurements on 249 pairs, whatever face was measured and with a pair's two barriers related by its measured gap, and were 0.45 eV off for electrons and 0.53 for holes (root mean square), with the largest misses on wide gaps. Their differences between two substrates under one metal beat predicting none, though for electrons only narrowly without the gaps of over 5 eV, but those between two metals on one substrate didn't: they were 0.44 eV off against 0.38, though 70% of those measured at 0.2 eV or more had the right sign. The works were compared with those of 62 pairs, mostly from liquid drops on ceramics or glass and then raised by 28% (the median by which the solid metals' calculated surface energies exceed their liquids' measured surface tensions), and were 0.76 J/m² too high on average, most of all on nitrides, SiC and diamond, and their differences were worse than predicting none (1.04 against 0.54 J/m²). The dipole is unchecked. Where two metals' barriers were calculated to differ by 0.65 eV or more, the measured difference was typically a third of that, so a ranking of metals is the calculation's, and may not hold in real contacts. The 25 electron barriers that were calculated at 0.6 eV or less, with 1.5 eV or more for holes, were 0.5 eV too low on average. About a fifth of the library was added after this comparison: most of its magnets, ordered alloys and semimetals, every crystal of over 24 atoms, and those with Pr, Nd or a noble gas. Eleven electron barriers with those metals, seven of them Cr's, were then 0.77 eV off, or 0.43 without Cr on BN, which was 2.2 eV too low. Three more were stopped unfinished.", "properties": {"electron barrier": {"bar": "missed, with an error in a change of substrate of 0.63 eV, against a bar of 0.40 and 1.31 for predicting no change", "least_change_taken_as_resolved": "0.65 eV"}, "hole barrier": {"bar": "missed, with an error in a change of substrate of 0.80 eV, against a bar of 0.40 and 1.71 for predicting no change", "least_change_taken_as_resolved": "0.8 eV"}}, "failed": {"a barrier's change between two metals on one substrate": "an error of 0.44 eV, against a bar of 0.40 and 0.38 for predicting no change", "work of separation": "an error in a change of 1.04 J/m², against a bar of 0.45 and 0.54 for predicting no change"}}, "known_limit": "Against measurements of liquid metals on crystals with a gap, this method's works of separation did worse than predicting no change. They are those of ideal, clean faces, and can be many times the measured ones, above all on diamond, SiC and nitrides. Our DFT code often warns that a k-mesh, which is shifted off Γ, lacks the crystal's symmetry. For 107 bulk crystals with that warning, the HSE06 gaps were within 0.1 eV of VASP's. Its effect on the slabs is untested.", "warnings": ["Nothing tests how far the two crystals would react in time, or whether this interface could be grown. Other faces, endings or oxygen contents can give very different values."], "caution": "Some of these results are doubtful; see the notes after them.", "substrate": {"formula": "MgAl2O4", "space_group": "Fd-3m", "lattice_lengths_A": [8.062, 8.062, 8.062], "face": "(110)", "cells_in_the_ending": 1, "outer_planes_before_relaxing": "AlO, O at 0.3 Å, Mg₂Al₂O₄ at 1.6 Å, Al₂O₂ at 2.9 Å (the cut goes through a plane of Al₂O₂, and leaves it partly filled, with AlO)", "on_the_relaxed_bare_face": "each element's outermost atom lies at a depth of 0.0 Å for O, 0.3 Å for Al and 1.2 Å for Mg", "hse06_gap_eV": 7.27, "r2scan_rvv10_gap_without_spin_orbit_coupling_eV": 6.22, "spin_orbit_coupling_included": false, "bare_ionisation_energy_eV": 8.0, "bare_electron_affinity_eV": 0.73}, "film": {"formula": "Rh2P", "space_group": "Fm-3m", "lattice_lengths_A": [5.498, 5.498, 5.498], "face": "(110)", "cells_in_the_ending": 1, "outer_planes_before_relaxing": "Rh₂P, Rh₂P at 1.9 Å", "on_the_relaxed_bare_face": "each element's outermost atom lies at a depth of 0.0 Å for Rh and 0.0 Å for P", "note": "The lattice lengths are the unstrained crystal's, and the bare levels the strained film's.", "bare_work_function_eV": 4.88}, "fit": "2 cells of Rh₂P(110) on 1 of MgAl₂O₄(110), with [001] along [1-10], in 46.0 Å² and 134 atoms; the film is strained by +3.7% and +3.7% in the plane and −3.5% along its normal", "values": {"electron_barrier_eV": 3.62, "hole_barrier_eV": 3.65, "work_of_separation_J_per_m2": 1.17, "shortest_distance_across_A": 2.22, "interface_dipole_eV": 0.53}, "standard_errors": {}, "definitions": {"electron_barrier_eV": "The substrate's conduction edge less the Fermi level.", "hole_barrier_eV": "The Fermi level less the substrate's valence edge.", "work_of_separation_J_per_m2": "The energy to part the interface into two relaxed slabs, with the film still strained.", "shortest_distance_across_A": "The shortest distance between an atom of the substrate and one of the film.", "interface_dipole_eV": "How far joining raises the film's levels against the substrate's, from where a common vacuum level puts them."}, "search": ["the learned potential PET-MAD, with D3's dispersion, relaxed 32 placings, and has a work of separation of 1.30 J/m² for this one", "MgAl₂O₄ ends, before relaxing and in one cell of its face, in AlO, O at 0.3 Å, Mg₂Al₂O₄ at 1.6 Å, Al₂O₂ at 2.9 Å (the cut goes through a plane of Al₂O₂, and leaves it partly filled, with AlO)", "Rh₂P ends, before relaxing and in one cell of its face, in Rh₂P, Rh₂P at 1.9 Å"], "other_endings": [], "bonding": "shortest distance across 2.22 Å (Rh–O, the film's atom first); contacts within 1.17 times their covalent radii and 0.7 Å of both atoms' shortest: Rh–O 4.4 per nm² at 2.22 Å, Rh–Al 4.4 per nm² at 2.60–2.62 Å", "structure": {"cell_A": [[5.7, 0.0, 0.0], [0.0, 8.062, 0.0], [0.0, 0.0, 44.8]], "symbols": "O Al O Mg Mg Al Al O O O O O O Al Al O O Mg Mg Al Al O O O O O O Al Al O O Mg Mg Al Al O O O O O O Al Al O O Mg Mg Al Al O O O O O O Al Al O O Mg Mg Al Al O O O O O O Al Al O O Mg Mg Al Al O O O O O O Al Al O O Mg Mg Al Al O O O O O Al O Rh Rh P Rh Rh P Rh Rh P Rh Rh P Rh Rh P Rh Rh P Rh Rh P Rh Rh P Rh Rh P Rh Rh P Rh Rh P Rh Rh P", "substrate_atoms": 98, "positions_from_the_learned_potential_A": [[3.7, 4.55, 7.04], [3.01, 3.0, 7.37], [2.93, 1.2, 7.24], [2.95, 5.98, 8.24], [5.48, 4.13, 8.29], [1.57, 0.89, 8.52], [4.17, 0.88, 8.66], [4.21, 2.74, 8.7], [4.38, 7.2, 8.55], [1.48, 2.97, 8.3], [1.4, 7.17, 8.45], [2.78, 1.15, 9.86], [0.07, 0.91, 9.58], [0.06, 6.99, 9.73], [2.87, 3.04, 10.01], [2.86, 4.9, 9.99], [0.0, 5.12, 9.96], [0.01, 1.99, 11.24], [2.85, 7.97, 11.35], [4.29, 5.06, 11.28], [1.42, 5.05, 11.27], [1.26, 6.92, 11.27], [1.56, 3.14, 11.3], [4.46, 6.94, 11.29], [4.14, 3.13, 11.35], [5.7, 5.15, 12.55], [2.85, 4.93, 12.55], [2.85, 3.02, 12.71], [5.7, 7.05, 12.71], [0.0, 0.9, 12.86], [2.85, 1.12, 12.86], [2.85, 6.05, 14.13], [5.7, 4.03, 14.13], [1.43, 1.01, 14.13], [4.28, 1.01, 14.13], [4.12, 2.91, 14.13], [4.43, 7.16, 14.13], [1.58, 2.91, 14.13], [1.27, 7.16, 14.13], [2.85, 1.12, 15.4], [5.7, 0.9, 15.4], [0.0, 7.05, 15.56], [2.85, 3.02, 15.56], [2.85, 4.93, 15.71], [5.7, 5.15, 15.71], [5.7, 2.02, 16.98], [2.85, 0.0, 16.98], [4.28, 5.04, 16.98], [1.43, 5.04, 16.98], [1.27, 6.95, 16.98], [1.58, 3.13, 16.98], [4.43, 6.95, 16.98], [4.12, 3.13, 16.98], [0.0, 5.15, 18.25], [2.85, 4.93, 18.25], [2.85, 3.02, 18.41], [0.0, 7.05, 18.41], [5.7, 0.9, 18.56], [2.85, 1.12, 18.56], [2.85, 6.05, 19.83], [0.0, 4.03, 19.83], [1.43, 1.01, 19.83], [4.28, 1.01, 19.83], [4.12, 2.91, 19.83], [4.43, 7.16, 19.83], [1.58, 2.91, 19.83], [1.27, 7.16, 19.83], [2.85, 1.12, 21.1], [0.0, 0.9, 21.1], [0.0, 7.05, 21.26], [2.85, 3.02, 21.26], [2.85, 4.93, 21.41], [0.0, 5.15, 21.41], [5.7, 2.02, 22.68], [2.85, 7.98, 22.62], [4.28, 5.05, 22.69], [1.42, 5.05, 22.69], [1.25, 6.93, 22.67], [1.57, 3.15, 22.66], [4.45, 6.93, 22.67], [4.13, 3.15, 22.66], [5.7, 5.11, 24.02], [2.85, 4.93, 23.96], [2.85, 3.06, 24.03], [5.7, 6.99, 24.19], [5.7, 0.97, 24.35], [2.85, 1.17, 24.09], [2.85, 6.07, 25.59], [5.7, 4.03, 25.66], [1.54, 0.92, 25.34], [4.16, 0.92, 25.34], [4.14, 2.86, 25.48], [4.36, 7.22, 25.4], [1.55, 2.86, 25.48], [1.34, 7.22, 25.4], [2.85, 1.06, 26.67], [2.85, 2.97, 26.8], [2.84, 4.75, 27.05], [4.22, 3.67, 37.76], [1.46, 7.7, 37.76], [2.84, 1.66, 37.74], [1.39, 1.66, 35.92], [4.28, 1.66, 35.92], [5.69, 7.7, 35.99], [4.26, 7.7, 34.08], [1.42, 3.67, 34.08], [2.84, 1.66, 34.07], [1.4, 1.65, 32.2], [4.27, 1.65, 32.2], [5.69, 7.7, 32.23], [4.24, 7.66, 30.35], [1.43, 7.66, 30.36], [2.84, 1.64, 30.33], [1.35, 1.72, 28.56], [4.31, 1.72, 28.55], [5.69, 7.64, 28.57], [4.22, 7.7, 37.76], [1.46, 3.67, 37.76], [2.84, 5.69, 37.74], [1.39, 5.69, 35.92], [4.28, 5.69, 35.92], [5.69, 3.67, 35.99], [4.26, 3.67, 34.08], [1.42, 7.7, 34.08], [2.84, 5.69, 34.07], [1.4, 5.69, 32.22], [4.27, 5.69, 32.22], [5.69, 3.69, 32.23], [4.24, 3.69, 30.38], [1.43, 3.7, 30.38], [2.84, 5.69, 30.32], [1.4, 5.68, 28.43], [4.28, 5.68, 28.43], [5.69, 3.68, 28.57]], "relaxed_positions_A": [[3.7, 4.55, 7.04], [3.01, 3.0, 7.37], [2.93, 1.2, 7.24], [2.95, 5.98, 8.24], [5.48, 4.13, 8.29], [1.57, 0.89, 8.52], [4.17, 0.88, 8.66], [4.21, 2.74, 8.7], [4.38, 7.2, 8.55], [1.48, 2.97, 8.3], [1.4, 7.17, 8.45], [2.78, 1.15, 9.86], [0.07, 0.91, 9.58], [0.06, 6.99, 9.73], [2.87, 3.04, 10.01], [2.86, 4.9, 9.99], [0.0, 5.12, 9.96], [0.01, 1.99, 11.24], [2.85, 7.97, 11.35], [4.29, 5.06, 11.28], [1.42, 5.05, 11.27], [1.26, 6.92, 11.27], [1.56, 3.14, 11.3], [4.46, 6.94, 11.29], [4.14, 3.13, 11.35], [5.7, 5.15, 12.55], [2.85, 4.93, 12.55], [2.85, 3.02, 12.71], [5.7, 7.05, 12.71], [0.0, 0.9, 12.86], [2.85, 1.12, 12.86], [2.85, 6.05, 14.13], [5.7, 4.03, 14.13], [1.43, 1.01, 14.13], [4.28, 1.01, 14.13], [4.12, 2.91, 14.13], [4.43, 7.16, 14.13], [1.58, 2.91, 14.13], [1.27, 7.16, 14.13], [2.85, 1.12, 15.4], [5.7, 0.9, 15.4], [0.0, 7.05, 15.56], [2.85, 3.02, 15.56], [2.85, 4.93, 15.71], [5.7, 5.15, 15.71], [5.7, 2.02, 16.98], [2.85, 0.0, 16.98], [4.28, 5.04, 16.98], [1.43, 5.04, 16.98], [1.27, 6.95, 16.98], [1.58, 3.13, 16.98], [4.43, 6.95, 16.98], [4.12, 3.13, 16.98], [0.0, 5.15, 18.25], [2.85, 4.93, 18.25], [2.85, 3.02, 18.41], [0.0, 7.05, 18.41], [5.7, 0.9, 18.56], [2.85, 1.12, 18.56], [2.85, 6.05, 19.83], [0.0, 4.03, 19.83], [1.43, 1.01, 19.83], [4.28, 1.01, 19.83], [4.12, 2.91, 19.83], [4.43, 7.16, 19.83], [1.58, 2.91, 19.83], [1.27, 7.16, 19.83], [2.85, 1.12, 21.1], [0.0, 0.9, 21.1], [0.0, 7.05, 21.26], [2.85, 3.02, 21.26], [2.85, 4.93, 21.41], [0.0, 5.15, 21.41], [5.7, 2.02, 22.69], [2.85, 7.99, 22.62], [4.28, 5.05, 22.69], [1.42, 5.05, 22.69], [1.25, 6.93, 22.68], [1.57, 3.14, 22.67], [4.45, 6.93, 22.68], [4.13, 3.14, 22.67], [5.7, 5.11, 24.0], [2.85, 4.93, 23.97], [2.85, 3.06, 24.05], [5.7, 6.99, 24.2], [5.7, 0.96, 24.36], [2.85, 1.17, 24.1], [2.85, 6.06, 25.61], [5.7, 4.01, 25.62], [1.54, 0.91, 25.36], [4.16, 0.91, 25.36], [4.14, 2.86, 25.49], [4.36, 7.21, 25.41], [1.55, 2.86, 25.49], [1.34, 7.21, 25.41], [2.85, 1.05, 26.67], [2.85, 2.95, 26.82], [2.84, 4.73, 27.08], [4.22, 3.68, 37.83], [1.45, 7.71, 37.83], [2.83, 1.67, 37.81], [1.39, 1.66, 36.0], [4.28, 1.66, 36.0], [5.69, 7.71, 36.06], [4.26, 7.71, 34.16], [1.42, 3.68, 34.16], [2.84, 1.67, 34.14], [1.41, 1.66, 32.26], [4.26, 1.66, 32.26], [5.69, 7.71, 32.28], [4.25, 7.67, 30.41], [1.42, 7.67, 30.41], [2.83, 1.66, 30.38], [1.36, 1.73, 28.6], [4.3, 1.73, 28.6], [5.69, 7.64, 28.61], [4.22, 7.71, 37.83], [1.45, 3.68, 37.83], [2.83, 5.7, 37.81], [1.39, 5.7, 36.0], [4.28, 5.7, 36.0], [5.69, 3.68, 36.06], [4.26, 3.68, 34.16], [1.42, 7.71, 34.16], [2.84, 5.7, 34.14], [1.41, 5.7, 32.29], [4.26, 5.7, 32.29], [5.69, 3.7, 32.29], [4.25, 3.7, 30.44], [1.43, 3.71, 30.44], [2.84, 5.7, 30.37], [1.4, 5.7, 28.48], [4.27, 5.7, 28.48], [5.68, 3.66, 28.62]], "largest_force_eV_per_A": 0.029}, "notes_on_the_results": {"warnings": ["MgAl₂O₄'s bare levels, and so the dipole, are those of its partly filled plane, and may be far from a real surface's. So may the line-up, where the crystals hardly bond."]}, "run_times": ["structure search with the learned potential PET-MAD and D3 (134 atoms): 280 s on 16 vCPUs (Intel Xeon).", "r²SCAN+rVV10 potentials and edges of a bulk crystal in our DFT code (14 atoms): 4 s on 16 vCPUs (AMD EPYC).", "HSE06 band edges of a bulk crystal in our DFT code (14 atoms): 11 s on 16 vCPUs (Intel Xeon).", "r²SCAN+rVV10 relaxation of a slab in our DFT code, 3 runs (36 to 134 atoms): 47 to 223 s each on 16 vCPUs (Intel Xeon).", "r²SCAN+rVV10 single point of a slab in our DFT code, 3 runs (36 to 134 atoms): 53 to 277 s each on 16 vCPUs (Intel Xeon)."]}